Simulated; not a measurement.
{"title": "He dissolved in TiN, between its sites and at its vacancies", "series": ["He in conducting nitrides, at vacancies", "He in conducting nitrides, between the sites", "Light impurities in TiN, at N vacancies", "Light impurities in TiN, at Ti vacancies", "Light impurities in TiN, between the sites"], "method": "Plane-wave PAW DFT in VASP 6.6.1, in a neutral periodic cell of the ideal crystal, of fixed size, with no spin–orbit coupling. The supercells have no spin, though PBEsol tested the guest's main structures for a moment. The learned potentials PET-MAD-S 1.6 and PET-OMAD-S 1.0 proposed structures and shaped the optimiser's steps, and give none of the values. r²SCAN relaxed them with quicker settings: a coarse 2×2×2 k-mesh, a smearing of 0.2 eV, a cutoff of 400 eV, and softer PAW datasets, some with fewer semicore shells. Those also gave the guest's force constants, by central differences with the host held still. Its final energies are single points at 500 eV, with the recommended or harder datasets, on a 5×5×5 mesh in the coarse mesh's density (Harris's energy), extrapolated from a smearing of 0.1 eV to none. For those each structure was given any symmetry that it had within 0.1 Å, and stretched to those datasets' lattice, which was relaxed at 800 eV. r²SCAN+rVV10, PBEsol and RPBE gave single points at those structures on the coarse mesh, stretched to each one's own lattice (for r²SCAN+rVV10 only to first order, by the pressure), and take r²SCAN's correction for the mesh and its force constants. Each relaxed its own gases and elements.", "search": "Each potential relaxed the guest from starts all over the crystal and within 2.8 Å of each vacancy, and shook the lowest forms. Forms with a neighbour of another element in the vacancy, and the guest at that neighbour's site, were also sought. r²SCAN screened the unlike low ones by single points, and relaxed the likeliest. A lower form can be missed, and the guest meets no other defect or guest. Twenty random cases were searched again, harder and from another seed but with the same potentials. They gave no lower interstitial, and one trap that was 0.04 eV lower. ", "definitions": "A solution energy is that of putting one guest atom in the crystal, in the lowest form found, and is positive where that costs energy. It's static unless it has the zero-point energies, of the guest and the gas alone. At a vacancy the guest may take the empty site or lie beside it, and the removed atom joins its own pure element (N₂ gas; hexagonal close-packed Ti), so those energies are lower in a crystal that is poor in that element, and the sites are not for one equilibrium. A binding energy is that gained when an interstitial guest meets a vacancy that is already there. A solubility is the guests per host atom in equilibrium with 1 bar of each named gas, for an ideal gas and guests that don't meet. Above about −2 it only says how far the guest's activity must fall for the solution to be dilute, and any compound that the guest forms with the host would cap it. Values at a temperature count the guest's own harmonic vibrations and its equivalent places, but not the host's vibrations, expansion, melting or changes of phase, which can be worth a decade or two. A relaxation volume is the defect's swelling of the crystal at a fixed shape: the rise in the cell's pressure times its volume, over the bulk modulus for an even scaling of the perfect crystal. A free crystal's can differ much where the crystal is anisotropic or its atoms shift under pressure, and a small one even in sign. The strain energy is roughly what the even swelling would release, and hasn't been taken off.", "known_errors": "We found no sound measurement for this sort of guest and host, so these values are unchecked. In tests, a still finer mesh moved solution and binding energies by up to 0.07 eV (6%) in eight cases, harder datasets at 600 eV by up to 0.04 eV (1%) in six, and a self-consistent density moved five solution energies by up to 0.03 eV (1%). Seventeen metals' vacancies were within 3% of a second program's. The fine mesh's own correction can be 0.6 eV (20 to 60%), so the other methods, which borrow it, aren't wholly independent. The cell's size wasn't tested. Relaxation volumes come from the coarse mesh, and were up to 12% off for five interstitials, and probably about 20% for copper's vacancy, though one doubtful test gave 50%.", "host": {"name": "TiN", "structure": "rock salt", "space_group": "Fm-3m (225)", "r²SCAN lattice constants, Å": [4.239, 4.239, 4.239], "r²SCAN bulk modulus, under a uniform stretch with no relaxation, GPa": 293, "supercell": "128 sites, about 12 Å or more from their images", "formation energy, eV per atom": {"r²SCAN": -1.93, "r²SCAN+rVV10": -2.02, "PBEsol": -1.93, "RPBE": -1.51}, "r²SCAN mean Bader charges, e": {"Ti": 1.81, "N": -1.81}}, "forms": {"as an interstitial": {"solution energy, eV": {"from He gas": {"static": {"r²SCAN": 5.04, "r²SCAN+rVV10": 5.05, "PBEsol": 4.99, "RPBE": 5.09}, "with zero-point energies": {"r²SCAN": 5.19, "r²SCAN+rVV10": 5.2, "PBEsol": 5.14, "RPBE": 5.24}}}, "agreement": "r²SCAN, r²SCAN+rVV10, PBEsol and RPBE put the static solution energy from He gas from 4.99 to 5.09 eV, a spread of 2% of r²SCAN's value.", "log₁₀ of the solubility in this form": {"under He": {"100 °C": {"r²SCAN": -75.8, "r²SCAN+rVV10": -75.9, "PBEsol": -75.1, "RPBE": -76.5}, "400 °C": {"r²SCAN": -45.0, "r²SCAN+rVV10": -45.0, "PBEsol": -44.6, "RPBE": -45.4}, "800 °C": {"r²SCAN": -30.7, "r²SCAN+rVV10": -30.8, "PBEsol": -30.5, "RPBE": -31.0}}}, "r²SCAN's lowest form": {"form": "The guest lies 1.84 Å from the nearest site, which is one of N.", "guest's nearest atoms' distances, Å": {"N": [1.94, 1.94, 1.94, 1.94], "Ti": [1.96, 1.96, 1.96, 1.96]}, "guest's Bader charge, e": -0.11, "guest's Bader volume, Å³": 3.1, "quanta of the guest's vibrations, meV": [99, 99, 99], "relaxation volume, Å³": 6.4, "strain energy of the fixed cell, eV": 0.03, "atoms around the guest (x y z from it, Å)": "N -1.12 -1.12 -1.12; N -1.12 1.12 1.12; N 1.12 -1.12 1.12; N 1.12 1.12 -1.12; Ti -1.13 -1.13 1.13; Ti -1.13 1.13 -1.13; Ti 1.13 -1.13 -1.13; Ti 1.13 1.13 1.13"}}, "at the N vacancy": {"lone vacancy's formation energy, eV": {"r²SCAN": 3.05, "r²SCAN+rVV10": 3.25, "PBEsol": 2.83, "RPBE": 2.11}, "solution energy, with the making of the vacancy, eV": {"from He gas": {"static": {"r²SCAN": 6.54, "r²SCAN+rVV10": 6.73, "PBEsol": 6.11, "RPBE": 5.65}, "with zero-point energies": {"r²SCAN": 6.63, "r²SCAN+rVV10": 6.82, "PBEsol": 6.2, "RPBE": 5.74}}}, "binding energy, eV": {"static": {"r²SCAN": 1.56, "r²SCAN+rVV10": 1.58, "PBEsol": 1.71, "RPBE": 1.55}, "with zero-point energies": {"r²SCAN": 1.61, "r²SCAN+rVV10": 1.63, "PBEsol": 1.76, "RPBE": 1.61}}, "agreement": "r²SCAN, r²SCAN+rVV10, PBEsol and RPBE put the static binding energy from 1.55 to 1.71 eV, a spread of 10% of r²SCAN's value.", "log₁₀ of the vacancies per host atom that would trap half of the guests": {"100 °C": {"r²SCAN": -22.9, "r²SCAN+rVV10": -23.1, "PBEsol": -24.9, "RPBE": -22.8}, "400 °C": {"r²SCAN": -13.3, "r²SCAN+rVV10": -13.5, "PBEsol": -14.4, "RPBE": -13.3}, "800 °C": {"r²SCAN": -8.9, "r²SCAN+rVV10": -9.0, "PBEsol": -9.6, "RPBE": -8.9}}, "in r²SCAN": {"form": "The guest lies 0.92 Å from the nearest site, which is one of N. Site with no atom of its own within 0.7 Å: N (0.9 Å from the guest).", "guest's nearest atoms' distances, Å": {"Ti": [1.93, 1.93, 1.93], "N": [2.3, 2.3, 2.3]}, "guest's Bader charge, e": -0.15, "guest's Bader volume, Å³": 4.3, "quanta of the guest's vibrations, meV": [60, 60, 60], "relaxation volume, Å³": 4.2, "strain energy of the fixed cell, eV": 0.01, "atoms around the guest (x y z from it, Å)": "Ti -0.56 -1.76 -0.56; Ti -0.56 0.56 1.76; Ti 1.76 0.56 -0.56; N 1.58 0.52 1.58; N 1.58 -1.58 -0.52; N -0.52 -1.58 1.58; Ti 1.60 -1.60 1.60; Ti -2.74 0.54 -0.54; Ti -0.54 0.54 -2.74; Ti -0.54 2.74 -0.54; N -0.53 2.65 1.59; N -0.53 -1.59 -2.65; N 1.59 2.65 -0.53; N 1.59 0.53 -2.65; N -2.65 -1.59 -0.53; N -2.65 0.53 1.59; Ti 1.59 2.64 1.59; Ti 1.59 -1.59 -2.64; Ti -2.64 -1.59 1.59"}}, "at the Ti vacancy": {"lone vacancy's formation energy, eV": {"r²SCAN": 3.05, "r²SCAN+rVV10": 3.24, "PBEsol": 3.66, "RPBE": 2.8}, "solution energy, with the making of the vacancy, eV": {"from He gas": {"static": {"r²SCAN": 4.15, "r²SCAN+rVV10": 4.27, "PBEsol": 4.71, "RPBE": 4.11}, "with zero-point energies": {"r²SCAN": 4.26, "r²SCAN+rVV10": 4.38, "PBEsol": 4.82, "RPBE": 4.22}}}, "binding energy, eV": {"static": {"r²SCAN": 3.94, "r²SCAN+rVV10": 4.02, "PBEsol": 3.94, "RPBE": 3.78}, "with zero-point energies": {"r²SCAN": 3.98, "r²SCAN+rVV10": 4.05, "PBEsol": 3.98, "RPBE": 3.82}}, "agreement": "r²SCAN, r²SCAN+rVV10, PBEsol and RPBE put the static binding energy from 3.78 to 4.02 eV, a spread of 6% of r²SCAN's value.", "log₁₀ of the vacancies per host atom that would trap half of the guests": {"100 °C": {"r²SCAN": -53.9, "r²SCAN+rVV10": -54.8, "PBEsol": -53.9, "RPBE": -51.7}, "400 °C": {"r²SCAN": -30.0, "r²SCAN+rVV10": -30.5, "PBEsol": -30.0, "RPBE": -28.8}, "800 °C": {"r²SCAN": -18.9, "r²SCAN+rVV10": -19.3, "PBEsol": -18.9, "RPBE": -18.2}}, "in r²SCAN": {"form": "The guest is on a site of Ti, 0.0 Å from its centre.", "guest's nearest atoms' distances, Å": {"N": [2.21, 2.21, 2.21, 2.21, 2.21, 2.21]}, "guest's Bader charge, e": -0.06, "guest's Bader volume, Å³": 4.8, "quanta of the guest's vibrations, meV": [74, 74, 74], "relaxation volume, Å³": -1.0, "strain energy of the fixed cell, eV": 0.0, "atoms around the guest (x y z from it, Å)": "N 2.21 0.00 0.00; N 0.00 2.21 0.00; N 0.00 0.00 -2.21; N 0.00 0.00 2.21; N 0.00 -2.21 0.00; N -2.21 0.00 0.00; Ti 0.00 2.07 2.07; Ti 0.00 -2.07 -2.07; Ti 2.07 0.00 2.07; Ti 2.07 -2.07 0.00; Ti -2.07 0.00 -2.07; Ti -2.07 2.07 0.00; Ti 2.07 2.07 0.00; Ti 2.07 0.00 -2.07; Ti 0.00 2.07 -2.07; Ti -2.07 -2.07 0.00; Ti -2.07 0.00 2.07; Ti 0.00 -2.07 2.07"}}}, "run_times": ["a perfect crystal, relaxed in r²SCAN in VASP, 3 runs (2 atoms): 111 to 251 s each on 32 vCPUs (AMD EPYC).", "a perfect crystal, relaxed in PBEsol in VASP, 2 runs (2 atoms): 52 to 151 s each on 32 vCPUs (AMD EPYC).", "a perfect crystal, relaxed in RPBE in VASP, 2 runs (2 atoms): 71 to 138 s each on 32 vCPUs (AMD EPYC).", "a perfect crystal, relaxed in r²SCAN+rVV10 in VASP, 2 runs (2 atoms): 106 to 262 s each on 32 vCPUs (AMD EPYC).", "a reference gas, relaxed in r²SCAN in VASP, with its vibrations, 2 runs (1 to 2 atoms): 48 to 351 s each on 16 vCPUs (AMD EPYC).", "a reference gas, relaxed in PBEsol in VASP, with its vibrations, 2 runs (1 to 2 atoms): 33 to 131 s each on 16 vCPUs (AMD EPYC).", "a reference gas, relaxed in RPBE in VASP, with its vibrations, 2 runs (1 to 2 atoms): 43 to 185 s each on 16 vCPUs (AMD EPYC).", "a reference gas, relaxed in r²SCAN+rVV10 in VASP, with its vibrations, 2 runs (1 to 2 atoms): 65 to 1,448 s each on 16 vCPUs (AMD EPYC).", "single points in r²SCAN and r²SCAN+rVV10 in VASP, with Bader charges by critic2, and r²SCAN's levels on the fine mesh, 7 runs (127 to 129 atoms): 2,379 to 4,792 s each on 32 vCPUs (AMD EPYC).", "a PBEsol single point in VASP, on the coarse mesh, 7 runs (127 to 129 atoms): 926 to 1,296 s each on 16 vCPUs (AMD EPYC, Intel Xeon).", "a RPBE single point in VASP, on the coarse mesh, 7 runs (127 to 129 atoms): 1,237 to 1,572 s each on 16 vCPUs (AMD EPYC).", "a search for forms and paths with the learned potential PET-MAD-S 1.6, which only proposes structures (129 atoms): 417 s on 8 vCPUs (AMD EPYC).", "a search for forms and paths with the learned potential PET-OMAD-S 1.0, which only proposes structures (129 atoms): 301 s on 8 vCPUs (AMD EPYC).", "the choice of the next runs, with any further paths from the learned potential PET-MAD-S 1.6, 3 runs: 2 to 3 s each on 4 vCPUs (AMD EPYC, Intel Xeon).", "a r²SCAN single point in VASP, to screen a proposed structure, 4 runs (128 to 129 atoms): 691 to 794 s each on 16 vCPUs (AMD EPYC, Intel Xeon).", "a r²SCAN relaxation in VASP, with the guest's force constants, 4 runs (128 to 129 atoms): 1,941 to 3,874 s each on 32 vCPUs (AMD EPYC, Intel Xeon).", "a r²SCAN search for a saddle in VASP, with the guest's force constants and a descent to its ends (129 atoms): 3,274 s on 32 vCPUs (AMD EPYC).", "PBEsol single points in VASP, with and without spin, 4 runs (128 to 129 atoms): 1,704 to 2,508 s each on 16 vCPUs (AMD EPYC, Intel Xeon).", "a search for single sites' forms with the learned potential PET-MAD-S 1.6, which only proposes structures, 2 runs (127 atoms): 473 to 630 s each on 4 vCPUs (AMD EPYC).", "a search for single sites' forms with the learned potential PET-OMat-S 1.0, which only proposes structures, 2 runs (127 atoms): 373 to 538 s each on 4 vCPUs (AMD EPYC).", "a r²SCAN relaxation in VASP, 2 runs (127 atoms): 1,274 to 1,331 s each on 32 vCPUs (AMD EPYC).", "a search for the guest's forms at a vacancy with the learned potential PET-MAD-S 1.6, which only proposes structures, 4 runs (128 atoms): 167 to 204 s each on 8 vCPUs (AMD EPYC, Intel Xeon).", "a search for the guest's forms at a vacancy with the learned potential PET-OMAD-S 1.0, which only proposes structures, 2 runs (128 atoms): 64 to 114 s each on 8 vCPUs (AMD EPYC, Intel Xeon)."]}